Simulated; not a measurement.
{"material": "Amm2 BaTiO₃(100) on P-4m2 CdZnTe₂(001) [zincblende (100)]", "family": "junctions of semiconductors and insulators", "design": {"substrate": "CdZnTe2", "film": "BaTiO3 Amm2", "fit": 1}, "method": "One abrupt interface between two stoichiometric slabs in vacuum, at 0 K, with the film strained to the substrate. Indices are on the axes of each space group's standard setting. Each crystal was relaxed beforehand in r²SCAN+rVV10 in VASP. The learned potential PET-MAD ranked its faces and endings, and with D3 chose the arrangement, and but for magnetic metals and some other magnets set the film's thinning and inner displacements and each slab's far face, which DFT holds as they are. r²SCAN+rVV10 in our DFT code (PAW, 480 eV, dipole correction) relaxed up to 6 Å on each side of the interface, and the same atoms of each slab alone, for up to three pairs of endings. The values are those of the pair with the highest work of separation less the cost of its two cuts, which is the potential's less what the bare slabs gain in DFT. Band edges are those of the unstrained bulk crystals in HSE06, plus any spin–orbit shift from r²SCAN in VASP, lined up by the atoms' potentials in each slab's middle, and followed to the interface along any field there.", "check_against_measurements": {"summary": "The valence offsets were compared with published measurements on 103 pairs, whatever face was measured, and the conduction offsets on 40, many of them derived from measured gaps. They were 0.91 and 0.93 eV off (root mean square). Half of the valence offsets were within 0.38 eV, but 19 missed by over 1 eV, and the worst by 3.9 eV. Sorted afterwards, those with a face that is said to be made neutral by a partly filled plane, or with a warning of a field, did no better than predicting no change, and those with a gap of over 6 eV were about 1.2 eV off. The work and the dipole are unchecked. About a fifth of the library was added after this comparison: most of its magnets, ordered alloys and semimetals, every crystal of over 24 atoms, and those with Pr, Nd or a noble gas.", "properties": {"valence offset": {"bar": "missed, with a mean error in a change of 0.92 eV, against a bar of 0.35 and 1.76 for predicting no change", "least_change_taken_as_resolved": "0.95 eV"}, "conduction offset": {"bar": "missed, with a mean error in a change of 0.70 eV, against a bar of 0.35 and 1.42 for predicting no change", "least_change_taken_as_resolved": "0.95 eV"}}}, "warnings": ["Under this face, CdZnTe₂'s ordered cell has planes with unlike shares of Cd and Zn, where a random alloy's are alike. So its bare levels and the values belong to this ordering and ending, and needn't be the alloy's.", "CdZnTe₂ is a small ordered cell, which stands for a crystal whose mixed atoms are usually disordered. Its gap and band edges may differ from a random one's by a few tenths of an eV.", "Nothing tests how far the two crystals would react in time, or whether this interface could be grown. Other faces, endings or oxygen contents can give very different values."], "caution": "Some of these results are doubtful; see the notes after them.", "substrate": {"formula": "CdZnTe2", "space_group": "P-4m2", "lattice_lengths_A": [4.431, 4.431, 6.381], "face": "(001)", "cells_in_the_ending": 2, "outer_planes_before_relaxing": "Zn, Te₂ at 1.5 Å", "on_the_relaxed_bare_face": "each element's outermost atom lies at a depth of 0.0 Å for Zn, 0.0 Å for Te and 1.8 Å for Cd", "hse06_gap_eV": 1.53, "r2scan_rvv10_gap_without_spin_orbit_coupling_eV": 1.36, "spin_orbit_coupling_included": true, "bare_ionisation_energy_eV": 5.2, "bare_electron_affinity_eV": 3.67}, "film": {"formula": "BaTiO3", "space_group": "Amm2", "lattice_lengths_A": [3.972, 5.668, 5.683], "face": "(100)", "cells_in_the_ending": 1, "outer_planes_before_relaxing": "TiO₂, BaO at 2.0 Å", "on_the_relaxed_bare_face": "each element's outermost atom lies at a depth of 0.0 Å for O, 0.1 Å for Ti and 1.9 Å for Ba", "note": "The lattice lengths are the unstrained crystal's, and the bare levels the strained film's.", "hse06_gap_eV": 3.52, "r2scan_rvv10_gap_without_spin_orbit_coupling_eV": 2.44, "spin_orbit_coupling_included": true, "bare_ionisation_energy_eV": 7.59, "bare_electron_affinity_eV": 4.07}, "fit": "5 cells of BaTiO₃(100) on 4 of CdZnTe₂(001), with [031] along [010], in 78.5 Å² and 189 atoms; the film is strained by −1.1% and −1.4% in the plane and +1.1% along its normal", "values": {"valence_offset_eV": -3.13, "conduction_offset_eV": -1.14, "work_of_separation_J_per_m2": 0.64, "shortest_distance_across_A": 2.06, "interface_dipole_eV": -0.74, "alignment": "staggered (type II), with the lower conduction edge in BaTiO₃ and the higher valence edge in CdZnTe₂"}, "standard_errors": {}, "definitions": {"valence_offset_eV": "The film's valence edge less the substrate's.", "conduction_offset_eV": "The film's conduction edge less the substrate's.", "work_of_separation_J_per_m2": "The energy to part the interface into two relaxed slabs, with the film still strained.", "shortest_distance_across_A": "The shortest distance between an atom of the substrate and one of the film.", "interface_dipole_eV": "How far joining raises the film's levels against the substrate's, from where a common vacuum level puts them."}, "search": ["the learned potential PET-MAD, with D3's dispersion, relaxed 32 placings of 2 pairs of endings, and has a work of separation of 0.68 J/m² for this one", "CdZnTe₂(001) is made neutral by a partly filled outer plane, and ends, before relaxing and in 2 cells of its face, in Zn, Te₂ at 1.5 Å", "BaTiO₃ ends, before relaxing and in one cell of its face, in TiO₂, BaO at 2.0 Å", "CdZnTe₂'s indices are on its ordered cell's axes, and its (001) is the (100) face of its parent zincblende"], "other_endings": ["in the same DFT with BaTiO₃ ending in BaO, TiO₂ at 2.0 Å, which ranks 0.03 J/m² behind: valence offset −0.89 eV, conduction offset +1.09 eV, dipole −2.17 eV and work of separation 0.61 J/m², with a bare ionisation energy of 3.92 eV for BaTiO₃ and O–Zn nearest across (its joined cell's furthest atom, of Zn, moved 1.80 Å; less sure, for a field in a slab, states deep in a bare slab's gap, a rearranged joined cell and a rearranged bare slab)"], "bonding": "shortest distance across 2.06 Å (O–Zn, the film's atom first); contacts within 1.17 times their covalent radii and 0.7 Å of both atoms' shortest: O–Zn 5.1 per nm² at 2.06–2.17 Å, Ti–Te 5.1 per nm² at 2.84–3.34 Å", "structure": {"cell_A": [[0.0, 8.861, 0.0], [-8.861, 0.0, 0.0], [0.0, 0.0, 57.6]], "symbols": "Zn Te Te Cd Cd Te Te Zn Zn Te Te Cd Cd Te Te Zn Zn Te Te Cd Cd Te Te Zn Zn Te Te Cd Cd Te Te Zn Zn Te Te Cd Cd Te Te Zn Zn Te Te Cd Cd Te Te Zn Zn Te Te Cd Cd Te Te Zn Zn Te Te Cd Cd Te Te Zn Ba O Ti O O Ba O Ti O O Ba O Ti O O Ba O Ti O O Ba O Ti O O Ba O Ti O O Ba O Ti O O Ba O Ti O O Ba O Ti O O Ba O Ti O O Ba O Ti O O Ba O Ti O O Ba O Ti O O Ba O Ti O O Ba O Ti O O Ba O Ti O O Ba O Ti O O Ba O Ti O O Ba O Ti O O Ba O Ti O O Ba O Ti O O Ba O Ti O O Ba O Ti O O Ba O Ti O O Ba O Ti O O", "substrate_atoms": 64, "positions_from_the_learned_potential_A": [[-6.64, 2.22, 7.11], [-6.64, 4.67, 7.11], [-2.21, 4.21, 7.11], [-8.85, 8.86, 8.89], [-8.85, 4.43, 8.89], [-0.01, 6.64, 10.64], [-8.85, 2.21, 10.64], [-6.65, 2.22, 12.09], [-6.65, 6.65, 12.09], [-6.65, 4.43, 13.55], [-2.22, 4.43, 13.55], [0.0, 0.0, 15.28], [0.0, 4.43, 15.28], [0.0, 6.65, 17.0], [0.0, 2.22, 17.0], [-6.65, 2.22, 18.47], [-6.65, 6.65, 18.47], [-6.65, 4.43, 19.93], [-2.22, 4.43, 19.93], [0.0, 0.0, 21.66], [0.0, 4.43, 21.66], [0.0, 6.65, 23.38], [0.0, 2.22, 23.38], [-6.65, 2.22, 24.85], [-6.65, 6.65, 24.85], [-6.54, 4.43, 26.28], [-2.32, 4.43, 26.28], [-0.02, 0.02, 28.21], [-0.0, 4.45, 27.84], [-0.64, 6.49, 29.64], [-8.17, 2.4, 29.63], [-7.31, 6.44, 30.92], [-2.21, 6.65, 7.11], [-2.21, 0.24, 7.11], [-6.64, 8.64, 7.11], [-4.42, 4.43, 8.89], [-4.42, 8.86, 8.89], [-4.44, 2.21, 10.64], [-4.42, 6.64, 10.64], [-2.22, 6.65, 12.09], [-2.22, 2.22, 12.09], [-2.22, 0.0, 13.55], [-6.65, 0.0, 13.55], [-4.43, 4.43, 15.28], [-4.43, 0.0, 15.28], [-4.43, 2.22, 17.0], [-4.43, 6.65, 17.0], [-2.22, 6.65, 18.47], [-2.22, 2.22, 18.47], [-2.22, 0.0, 19.93], [-6.65, 0.0, 19.93], [-4.43, 4.43, 21.66], [-4.43, 0.0, 21.66], [-4.43, 2.22, 23.38], [-4.43, 6.65, 23.38], [-2.22, 6.65, 24.85], [-2.22, 2.22, 24.85], [-2.16, 8.85, 26.29], [-6.72, 0.0, 26.29], [-4.43, 4.38, 28.25], [-4.45, 8.82, 27.92], [-3.81, 2.06, 29.64], [-4.97, 6.72, 29.67], [-1.48, 2.41, 30.95], [-4.45, 4.49, 50.46], [-1.76, 5.38, 50.49], [-1.81, 5.37, 48.58], [-3.53, 6.26, 48.57], [-2.65, 3.61, 48.57], [-4.46, 4.48, 46.52], [-1.76, 5.38, 46.53], [-1.88, 5.34, 44.54], [-3.49, 6.27, 44.54], [-2.62, 3.65, 44.54], [-4.47, 4.48, 42.53], [-1.75, 5.39, 42.53], [-1.88, 5.34, 40.52], [-3.49, 6.27, 40.52], [-2.62, 3.65, 40.52], [-4.47, 4.48, 38.51], [-1.75, 5.39, 38.52], [-1.86, 5.35, 36.55], [-3.5, 6.27, 36.5], [-2.64, 3.63, 36.53], [-4.46, 4.53, 34.47], [-1.78, 5.31, 34.52], [-1.75, 5.52, 32.63], [-3.51, 6.22, 32.61], [-2.59, 3.46, 32.35], [-0.9, 2.72, 50.46], [-7.08, 3.61, 50.49], [-7.12, 3.6, 48.58], [-8.85, 4.49, 48.57], [-7.96, 1.84, 48.57], [-0.91, 2.71, 46.52], [-7.07, 3.61, 46.53], [-7.19, 3.57, 44.54], [-8.8, 4.5, 44.54], [-7.94, 1.88, 44.54], [-0.92, 2.71, 42.53], [-7.07, 3.61, 42.53], [-7.19, 3.57, 40.52], [-8.8, 4.5, 40.52], [-7.94, 1.88, 40.52], [-0.92, 2.71, 38.51], [-7.07, 3.61, 38.52], [-7.18, 3.58, 36.56], [-8.82, 4.49, 36.53], [-7.94, 1.86, 36.52], [-0.95, 2.71, 34.49], [-7.1, 3.65, 34.51], [-7.22, 3.64, 32.62], [-0.05, 4.39, 32.53], [-7.9, 1.75, 32.69], [-6.22, 0.95, 50.46], [-3.53, 1.84, 50.49], [-3.58, 1.83, 48.58], [-5.3, 2.72, 48.57], [-4.42, 0.07, 48.57], [-6.23, 0.94, 46.52], [-3.53, 1.84, 46.53], [-3.65, 1.79, 44.54], [-5.26, 2.73, 44.54], [-4.4, 0.1, 44.54], [-6.24, 0.93, 42.53], [-3.52, 1.84, 42.53], [-3.65, 1.79, 40.52], [-5.26, 2.73, 40.52], [-4.4, 0.1, 40.52], [-6.24, 0.93, 38.51], [-3.52, 1.84, 38.52], [-3.63, 1.82, 36.54], [-5.28, 2.71, 36.5], [-4.39, 0.09, 36.51], [-6.2, 0.94, 34.54], [-3.52, 1.84, 34.49], [-3.77, 1.96, 32.52], [-5.34, 2.73, 32.62], [-4.41, 0.04, 32.52], [-2.67, 8.03, 50.46], [-8.85, 0.07, 50.49], [-0.03, 0.06, 48.58], [-1.76, 0.95, 48.57], [-0.88, 7.16, 48.57], [-2.69, 8.03, 46.52], [-8.85, 0.07, 46.53], [-0.1, 0.02, 44.54], [-1.72, 0.96, 44.54], [-0.85, 7.19, 44.54], [-2.7, 8.02, 42.53], [-8.84, 0.07, 42.53], [-0.1, 0.02, 40.52], [-1.72, 0.96, 40.52], [-0.85, 7.19, 40.52], [-2.7, 8.02, 38.51], [-8.84, 0.07, 38.52], [-0.08, 0.03, 36.58], [-1.72, 0.94, 36.52], [-0.85, 7.17, 36.51], [-2.65, 8.1, 34.48], [-8.82, 0.04, 34.52], [-8.77, 0.13, 32.65], [-1.56, 0.89, 32.32], [-0.88, 7.07, 32.71], [-7.99, 6.26, 50.46], [-5.31, 7.15, 50.49], [-5.35, 7.15, 48.58], [-7.07, 8.04, 48.57], [-6.19, 5.39, 48.57], [-8.0, 6.25, 46.52], [-5.3, 7.16, 46.53], [-5.42, 7.11, 44.54], [-7.03, 8.04, 44.54], [-6.17, 5.42, 44.54], [-8.01, 6.25, 42.53], [-5.29, 7.16, 42.53], [-5.42, 7.11, 40.52], [-7.03, 8.04, 40.52], [-6.17, 5.42, 40.52], [-8.01, 6.25, 38.51], [-5.29, 7.16, 38.52], [-5.38, 7.13, 36.55], [-7.04, 8.03, 36.52], [-6.15, 5.41, 36.52], [-7.95, 6.27, 34.5], [-5.32, 7.15, 34.46], [-5.15, 7.27, 32.53], [-7.08, 7.91, 32.34], [-6.37, 5.28, 32.32]], "relaxed_positions_A": [[-6.64, 2.22, 7.11], [-6.64, 4.67, 7.11], [-2.21, 4.21, 7.11], [-8.85, 8.86, 8.89], [-8.85, 4.43, 8.89], [-0.01, 6.64, 10.64], [-8.85, 2.21, 10.64], [-6.65, 2.22, 12.09], [-6.65, 6.65, 12.09], [-6.65, 4.43, 13.55], [-2.22, 4.43, 13.55], [0.0, 0.0, 15.28], [0.0, 4.43, 15.28], [0.0, 6.65, 17.0], [0.0, 2.22, 17.0], [-6.65, 2.22, 18.47], [-6.65, 6.65, 18.47], [-6.65, 4.43, 19.93], [-2.22, 4.43, 19.93], [0.0, 0.0, 21.66], [0.0, 4.43, 21.66], [0.0, 6.65, 23.38], [0.0, 2.22, 23.38], [-6.65, 2.22, 24.85], [-6.65, 6.65, 24.85], [-6.55, 4.44, 26.3], [-2.3, 4.43, 26.3], [0.0, 0.03, 28.16], [0.0, 4.46, 27.86], [-0.65, 6.53, 29.66], [-8.16, 2.4, 29.66], [-7.29, 6.46, 30.88], [-2.21, 6.65, 7.11], [-2.21, 0.24, 7.11], [-6.64, 8.64, 7.11], [-4.42, 4.43, 8.89], [-4.42, 8.86, 8.89], [-4.44, 2.21, 10.64], [-4.42, 6.64, 10.64], [-2.22, 6.65, 12.09], [-2.22, 2.22, 12.09], [-2.22, 0.0, 13.55], [-6.65, 0.0, 13.55], [-4.43, 4.43, 15.28], [-4.43, 0.0, 15.28], [-4.43, 2.22, 17.0], [-4.43, 6.65, 17.0], [-2.22, 6.65, 18.47], [-2.22, 2.22, 18.47], [-2.22, 0.0, 19.93], [-6.65, 0.0, 19.93], [-4.43, 4.43, 21.66], [-4.43, 0.0, 21.66], [-4.43, 2.22, 23.38], [-4.43, 6.65, 23.38], [-2.22, 6.65, 24.85], [-2.22, 2.22, 24.85], [-2.16, 8.86, 26.31], [-6.7, 0.0, 26.31], [-4.42, 4.38, 28.2], [-4.44, 8.79, 27.93], [-3.86, 2.06, 29.67], [-4.92, 6.7, 29.72], [-1.52, 2.34, 30.88], [-4.45, 4.49, 50.48], [-1.76, 5.38, 50.51], [-1.81, 5.37, 48.6], [-3.53, 6.26, 48.59], [-2.65, 3.61, 48.59], [-4.46, 4.48, 46.54], [-1.76, 5.39, 46.55], [-1.87, 5.34, 44.56], [-3.49, 6.27, 44.56], [-2.62, 3.65, 44.56], [-4.47, 4.48, 42.55], [-1.75, 5.39, 42.55], [-1.87, 5.34, 40.54], [-3.49, 6.27, 40.54], [-2.62, 3.65, 40.54], [-4.47, 4.48, 38.53], [-1.75, 5.39, 38.54], [-1.86, 5.35, 36.54], [-3.5, 6.27, 36.53], [-2.64, 3.63, 36.55], [-4.47, 4.53, 34.47], [-1.78, 5.31, 34.56], [-1.76, 5.52, 32.64], [-3.5, 6.22, 32.64], [-2.61, 3.47, 32.39], [-0.9, 2.72, 50.48], [-7.08, 3.61, 50.51], [-7.12, 3.6, 48.6], [-8.85, 4.49, 48.59], [-7.96, 1.84, 48.59], [-0.91, 2.71, 46.54], [-7.07, 3.61, 46.55], [-7.19, 3.57, 44.56], [-8.8, 4.5, 44.56], [-7.94, 1.88, 44.56], [-0.92, 2.71, 42.55], [-7.07, 3.62, 42.55], [-7.19, 3.57, 40.54], [-8.8, 4.5, 40.54], [-7.94, 1.88, 40.54], [-0.92, 2.71, 38.53], [-7.07, 3.62, 38.54], [-7.19, 3.58, 36.55], [-8.82, 4.49, 36.55], [-7.94, 1.86, 36.54], [-0.96, 2.71, 34.5], [-7.1, 3.64, 34.53], [-7.23, 3.65, 32.62], [-0.06, 4.39, 32.57], [-7.92, 1.73, 32.72], [-6.22, 0.95, 50.48], [-3.53, 1.84, 50.51], [-3.58, 1.83, 48.6], [-5.3, 2.72, 48.59], [-4.42, 0.07, 48.59], [-6.23, 0.94, 46.54], [-3.53, 1.84, 46.55], [-3.65, 1.79, 44.56], [-5.26, 2.73, 44.56], [-4.4, 0.11, 44.56], [-6.24, 0.93, 42.55], [-3.52, 1.84, 42.55], [-3.65, 1.79, 40.54], [-5.26, 2.73, 40.54], [-4.4, 0.11, 40.54], [-6.24, 0.93, 38.53], [-3.52, 1.84, 38.54], [-3.64, 1.83, 36.53], [-5.28, 2.72, 36.53], [-4.4, 0.08, 36.54], [-6.2, 0.94, 34.54], [-3.53, 1.83, 34.53], [-3.76, 1.98, 32.51], [-5.35, 2.73, 32.65], [-4.42, 0.05, 32.55], [-2.67, 8.03, 50.48], [-8.85, 0.07, 50.51], [-0.03, 0.06, 48.6], [-1.76, 0.95, 48.59], [-0.87, 7.16, 48.59], [-2.68, 8.03, 46.54], [-8.84, 0.07, 46.55], [-0.1, 0.02, 44.56], [-1.71, 0.96, 44.56], [-0.85, 7.19, 44.56], [-2.7, 8.02, 42.55], [-8.84, 0.07, 42.55], [-0.1, 0.02, 40.54], [-1.71, 0.96, 40.54], [-0.85, 7.19, 40.54], [-2.7, 8.02, 38.53], [-8.84, 0.07, 38.54], [-0.08, 0.03, 36.57], [-1.72, 0.94, 36.54], [-0.85, 7.17, 36.54], [-2.65, 8.09, 34.49], [-8.83, 0.03, 34.54], [-8.79, 0.13, 32.66], [-1.59, 0.9, 32.35], [-0.88, 7.08, 32.74], [-7.99, 6.26, 50.48], [-5.31, 7.15, 50.51], [-5.35, 7.15, 48.6], [-7.07, 8.04, 48.59], [-6.19, 5.39, 48.59], [-8.0, 6.26, 46.54], [-5.3, 7.16, 46.55], [-5.42, 7.11, 44.56], [-7.03, 8.04, 44.56], [-6.17, 5.42, 44.56], [-8.01, 6.25, 42.55], [-5.29, 7.16, 42.55], [-5.42, 7.11, 40.54], [-7.03, 8.04, 40.54], [-6.17, 5.42, 40.54], [-8.01, 6.25, 38.53], [-5.29, 7.16, 38.54], [-5.38, 7.13, 36.54], [-7.04, 8.03, 36.54], [-6.16, 5.4, 36.54], [-7.95, 6.26, 34.51], [-5.31, 7.14, 34.5], [-5.17, 7.29, 32.53], [-7.07, 7.9, 32.37], [-6.38, 5.27, 32.36]], "largest_force_eV_per_A": 0.023}, "notes_on_the_results": {"warnings": ["CdZnTe₂'s bare levels, and so the dipole, are those of its partly filled plane, and may be far from a real surface's. So may the line-up, where the crystals hardly bond.", "Alone, the slab of BaTiO₃ has states deep in its gap, as a face that isn't fully reconstructed does. Its bare levels, the dipole and the work may therefore be far from a real surface's, and so may the line-up where the crystals hardly bond.", "The crystals have begun to react or mix, and the values include that. These atoms have lost at least half of their shortest bonds to their own crystal, and are bonded to the other: 1 O of BaTiO₃ (from Ti to Zn).", "Alone, the slab of CdZnTe₂ has rearranged, moving an atom of Zn by 1.4 Å. Its bare levels are that slab's, and the work is measured against it."]}, "run_times": ["structure search with the learned potential PET-MAD and D3 (189 atoms): 560 s on 16 vCPUs (AMD EPYC).", "r²SCAN+rVV10 potentials and edges of a bulk crystal in our DFT code, 2 runs (4 to 5 atoms): 5 to 17 s each on 16 vCPUs (AMD EPYC, Intel Xeon).", "HSE06 band edges of a bulk crystal in our DFT code, 2 runs (4 to 5 atoms): 8 to 19 s each on 16 vCPUs (AMD EPYC, Intel Xeon).", "r²SCAN+rVV10 relaxation of a slab in our DFT code, 5 runs (64 to 189 atoms): 104 to 1,340 s each on 16 vCPUs (Intel Xeon).", "r²SCAN+rVV10 single point of a slab in our DFT code, 2 runs (189 atoms): 482 to 585 s each on 60 vCPUs (Intel Xeon).", "r²SCAN+rVV10 single point of a slab in our DFT code, 3 runs (64 to 125 atoms): 164 to 245 s each on 16 vCPUs (Intel Xeon)."]}